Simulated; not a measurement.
{"formula": "AuOF", "space_group": "R-3", "property": "infrared spectrum", "method": {"name": "r²SCAN, from the harmonic vibrations at Γ and the Born charges", "program": "dft", "known_error": "In our tests of r²SCAN on 200 measured infrared and Raman lines of 41 crystals, half of the frequencies were within 1.6% and nine in ten within 7%, soft ones worst, but no intensity was compared with a measurement."}, "notes": ["By symmetry, the optical modes are 9Ag + 9Eg, seen in Raman spectra alone; and 8Au + 8Eu, seen in infrared spectra alone.", "Only a few kinds of bond are examined in naming a mode's motion, so it may also stretch others.", "The lines are at their harmonic, transverse frequencies. Stability away from Γ wasn't calculated. Intensities are areas, averaged over directions and for a mole of the formula as it's written. A relative one has the largest as 100, and is null where symmetry forbids the line. Brackets give the direction of the field that is absorbed. Only the main shares of the kinetic energy are given.", "The values leave out spin–orbit coupling.", "The remaining notes are on the crystal's structure and ground state.", "In our tests on compounds of Rh, Ir, Pd, Pt or Au with oxygen or a halogen, the gap in r²SCAN was typically 30 to 50% narrower than HSE06's, which may itself be too wide."], "caution": "Some of these results are doubtful; see the notes after them.", "values": {"infrared_active_lines": 16, "strongest_line_cm-1": 664, "its_intensity_km_per_mol": 162, "total_intensity_km_per_mol": 635, "highest_polar_longitudinal_frequency_cm-1": 682, "lines": [{"frequency_cm-1": 62, "symmetry": "Eg", "relative_intensity": null, "raman_active": true, "kinetic_energy": "Au 72%, F 25%"}, {"frequency_cm-1": 65, "symmetry": "Ag", "relative_intensity": null, "raman_active": true, "kinetic_energy": "Au 70%, F 22%"}, {"frequency_cm-1": 69, "symmetry": "Au (∥ c)", "relative_intensity": 0, "raman_active": false, "kinetic_energy": "Au 75%, F 21%"}, {"frequency_cm-1": 82, "symmetry": "Eu (⊥ c)", "relative_intensity": 0, "raman_active": false, "kinetic_energy": "Au 74%, F 22%"}, {"frequency_cm-1": 92, "symmetry": "Ag", "relative_intensity": null, "raman_active": true, "kinetic_energy": "Au 57%, F 42%"}, {"frequency_cm-1": 98, "symmetry": "Au (∥ c)", "relative_intensity": 2, "raman_active": false, "kinetic_energy": "F 54%, Au 38%"}, {"frequency_cm-1": 105, "symmetry": "Eu (⊥ c)", "relative_intensity": 0, "raman_active": false, "kinetic_energy": "F 52%, Au 43%"}, {"frequency_cm-1": 110, "symmetry": "Eg", "relative_intensity": null, "raman_active": true, "kinetic_energy": "Au 60%, F 36%"}, {"frequency_cm-1": 143, "symmetry": "Ag", "relative_intensity": null, "raman_active": true, "kinetic_energy": "Au 70%, F 26%"}, {"frequency_cm-1": 150, "symmetry": "Eu (⊥ c)", "relative_intensity": 3, "raman_active": false, "kinetic_energy": "F 65%, Au 34%"}, {"frequency_cm-1": 154, "symmetry": "Au (∥ c)", "relative_intensity": 1, "raman_active": false, "kinetic_energy": "F 68%, Au 32%"}, {"frequency_cm-1": 161, "symmetry": "Eg", "relative_intensity": null, "raman_active": true, "kinetic_energy": "F 65%, Au 34%"}, {"frequency_cm-1": 172, "symmetry": "Eg", "relative_intensity": null, "raman_active": true, "kinetic_energy": "Au 53%, F 45%"}, {"frequency_cm-1": 184, "symmetry": "Eu (⊥ c)", "relative_intensity": 6, "raman_active": false, "kinetic_energy": "F 59%, Au 37%"}, {"frequency_cm-1": 187, "symmetry": "Ag", "relative_intensity": null, "raman_active": true, "kinetic_energy": "F 67%, Au 33%"}, {"frequency_cm-1": 203, "symmetry": "Au (∥ c)", "relative_intensity": 0, "raman_active": false, "kinetic_energy": "F 56%, Au 37%"}, {"frequency_cm-1": 216, "symmetry": "Ag", "relative_intensity": null, "raman_active": true, "kinetic_energy": "F 50%, Au 48%"}, {"frequency_cm-1": 238, "symmetry": "Eg", "relative_intensity": null, "raman_active": true, "kinetic_energy": "Au 58%, F 39%"}, {"frequency_cm-1": 423, "symmetry": "Eu (⊥ c)", "relative_intensity": 4, "raman_active": false, "kinetic_energy": "O 93%"}, {"frequency_cm-1": 440, "symmetry": "Eg", "relative_intensity": null, "raman_active": true, "kinetic_energy": "O 91%"}, {"frequency_cm-1": 447, "symmetry": "Ag", "relative_intensity": null, "raman_active": true, "kinetic_energy": "O 93%"}, {"frequency_cm-1": 455, "symmetry": "Au (∥ c)", "relative_intensity": 7, "raman_active": false, "kinetic_energy": "O 80%, Au 16%"}, {"frequency_cm-1": 558, "symmetry": "Ag", "relative_intensity": null, "raman_active": true, "kinetic_energy": "O 91%", "motion": "stretches Au–O"}, {"frequency_cm-1": 566, "symmetry": "Eg", "relative_intensity": null, "raman_active": true, "kinetic_energy": "O 97%", "motion": "stretches Au–O"}, {"frequency_cm-1": 581, "symmetry": "Eu (⊥ c)", "relative_intensity": 25, "raman_active": false, "kinetic_energy": "F 76%, O 20%", "motion": "stretches Au–F"}, {"frequency_cm-1": 585, "symmetry": "Au (∥ c)", "relative_intensity": 37, "raman_active": false, "kinetic_energy": "F 81%", "motion": "stretches Au–F"}, {"frequency_cm-1": 586, "symmetry": "Eg", "relative_intensity": null, "raman_active": true, "kinetic_energy": "F 87%", "motion": "stretches Au–F"}, {"frequency_cm-1": 597, "symmetry": "Ag", "relative_intensity": null, "raman_active": true, "kinetic_energy": "F 82%", "motion": "stretches Au–F"}, {"frequency_cm-1": 601, "symmetry": "Au (∥ c)", "relative_intensity": 68, "raman_active": false, "kinetic_energy": "O 85%", "motion": "stretches Au–O"}, {"frequency_cm-1": 602, "symmetry": "Eu (⊥ c)", "relative_intensity": 99, "raman_active": false, "kinetic_energy": "O 79%", "motion": "stretches Au–O"}, {"frequency_cm-1": 652, "symmetry": "Au (∥ c)", "relative_intensity": 39, "raman_active": false, "kinetic_energy": "O 94%", "motion": "stretches Au–O"}, {"frequency_cm-1": 662, "symmetry": "Ag", "relative_intensity": null, "raman_active": true, "kinetic_energy": "O 95%", "motion": "stretches Au–O"}, {"frequency_cm-1": 664, "symmetry": "Eu (⊥ c)", "relative_intensity": 100, "raman_active": false, "kinetic_energy": "O 88%", "motion": "stretches Au–O"}, {"frequency_cm-1": 677, "symmetry": "Eg", "relative_intensity": null, "raman_active": true, "kinetic_energy": "O 97%", "motion": "stretches Au–O"}]}, "structure": {"cell": {"a": 13.35, "c": 6.239}, "sites": [["Au", "18f", 0.0537, 0.4658, 0.1795], ["O", "18f", 0.0054, 0.5837, 0.1201], ["F", "18f", 0.0725, 0.2136, 0.7899]], "relaxed_in": "r²SCAN", "starting_structure": "a guess, made by putting other elements into another crystal's structure, and relaxing or resizing it with learned potentials"}, "ground_state": {"method": "r²SCAN", "program": "dft", "energy_above_hull_meV_per_atom": 0, "magnetic_order": "none"}, "notes_on_the_results": {"notes": ["The second strongest line, at 602 cm⁻¹, is 99% as strong as the strongest, so a small error could make them change places.", "The Born charges, as means over directions and each element's atoms, are 2.07 for Au, −1.19 for O and −0.87 for F. A line's dipole needn't follow from the mean Born charges, since their principal values run from 0.25 to 3.74 for Au, from −1.91 to −0.13 for O and from −1.72 to −0.37 for F."]}, "run_times": {"this_property": ["r²SCAN DFPT Γ-point phonons, permittivity and Born charges with their ground state (18 atoms, 54 k-points, further k-points of its own for the field's response): 44 s on 16 vCPUs (AMD EPYC)."]}}